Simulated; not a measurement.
{"subject": "Diffusion of S along the Σ13 (431)[-111] symmetric tilt boundary of Cu (fcc)", "series": ["Solutes and the host's own atoms diffusing along the Σ13 (431)[-111] symmetric tilt boundary of Cu (fcc), in which the moving element changes", "Diffusion of S along grain boundaries of Cu (fcc), in which the boundary changes", "Diffusion of S along the Σ13 (431)[-111] symmetric tilt boundary of metals, in which the host changes"], "method": "Plane-wave PAW r²SCAN, at a cutoff of 450 eV, with no spin–orbit coupling, zero-point energy, tunnelling or entropy. The periodic cell has 204 sites and one defect, 9.8 Å from its images. Its size is fixed, as are the atoms at its second boundary, 12.2 Å away. The perfect crystal's cell has 108 sites, and meshes that are about as dense. A learned potential proposed the defect's forms and the hops between them, some of several atoms at once, within about 4.5 Å of the boundary. An optimiser of ours then relaxed on r²SCAN's forces the forms that might be lowest, and the forms and saddles of the lowest routes, aiming at 0.03 eV/Å, on 4 k-points and with a Gaussian smearing of 0.25 eV. Those runs had no spin. It passed by those of the host's hops that the potential, corrected by the case's DFT results, put about 0.3 eV or more under their route's top. For some lesser hop it found only a path that stays under the route's top, and no saddle. Hops in which atoms pass from site to site in a ring round the cell were left out. Each relaxed hop was traced from end to end, in steps that move no atom by more than about 1 Å, so a short one may have no points but its ends and its top. No frequencies were calculated. Each energy is a single point on 25 k-points, with a search for lower electronic states, extrapolated from a smearing of 0.15 eV. There the program solves a few k-points and interpolates to the rest, and the search's trials take a coarser mesh. The other methods are such single points on r²SCAN's deciding structures, on 25 k-points, scaled to their own volume of Cu: PBEsol (360 eV, lengths × 0.9964) and RPBE (360 eV, lengths × 1.0269). Lengths, charges and moments are r²SCAN's. A route is a chain of hops that carries S on without end, at least partly along the named direction, and its migration barrier is its highest point over that defect's lowest form. A guest and its vacancy or extra atom travel together, within about half the cell's width, so routes on which they part are left out. Each activation energy counts from the lowest state in its own cell, so where the boundary binds the mover it can have a higher one than the crystal and still carry more. An activation energy adds the cost of forming that defect from the lowest state of S in the same cell, with the host's atoms taken from or given to the perfect crystal.", "known_errors": "In random cases without a gap, a second search, twice as hard and on another potential, changed the easiest direction's value by 0.03 eV on average (2% of the mean value), and by over 0.1 eV in 4 of 32, and the other direction's by 0.02 eV on average (1% of the mean value), and by over 0.1 eV in 3 of 32. In tests, mostly of metals' grain boundaries, a new search in a cell of about twice the area changed the easiest direction's value by 0.15 eV on average (8% of the mean value), and by over 0.1 eV in 7 of 12, and the other direction's by 0.13 eV on average (6% of the mean value), and by over 0.1 eV in 3 of 11. One ordered boundary or interface at 0 K isn't a real one, which is more disordered and has many routes.", "lab_check": "This sort missed its lab check, of activation energies in metals. Differences between guests in one metal were off by 0.41 eV, or 148% of their measured size. Differences between metals' self-diffusion were off by 0.50 eV, or 54% of their measured size. Most guests' measurements are of the triple product, which includes segregation, and were compared with the route's top over the guest in the perfect crystal. The median of three of our higher-energy boundaries stood for a polycrystal. Each was taken in its easiest direction, though a real polycrystal needs the harder ones too.", "clean_boundary": {"method": "r²SCAN", "crystal": "fcc", "sigma": 13, "disorientation_deg": 27.8, "energy_J_m2": 0.94, "excess_volume_A": 0.28, "work_of_separation_J_m2": 2.81, "roomiest_hole_radius_A": 1.92, "roomiest_hole_radius_in_the_bulk_A": 1.79, "repeat_in_coincidence_cells": 1, "found_by": "A search of 692 trials on interatomic potentials, ranked by the learned PET-MAD, varied the grains' slide, the boundary's number of atoms and its repeat, at the crystal's composition. r²SCAN relaxed the lowest candidates, and this is the lowest of those that ended soundly, or the simplest that ties with it. Another form lies within 3% of its energy."}, "doubts": ["Some of these results are doubtful; see the notes after them."], "in_the_perfect_crystal": [{"defect": "S on a site", "searched": {"PET-MAD": {"starts": 5, "forms": 1}, "r²SCAN": {"forms": 1}}, "forms": [{"form": "A", "S": {"neighbours_A": {"Cu": [2.55, 2.55, 2.55, 2.56, 2.56, 2.56, 2.56, 2.56, 2.57, 2.57, 2.57, 2.57]}, "next_atom_beyond_those_A": 3.59, "Voronoi_volume_A3": 11.9, "from_the_nearest_Cu_site_A": 0.01, "Bader_charge_e": -0.75}, "over_the_lowest_form_eV": {"r²SCAN": 0.0}}], "lowest_form_over_the_lowest_state_of_S_here_eV": {"r²SCAN": 0.0, "PBEsol": 0.0, "RPBE": 0.0}}, {"defect": "S in place of Cu, with one Cu vacancy", "searched": {"PET-MAD": {"starts": 20, "forms": 5, "paths": 9}, "r²SCAN": {"forms": 1, "paths": 2}}, "forms": [{"form": "A", "S": {"neighbours_A": {"Cu": [2.4, 2.4, 2.41, 2.41, 2.55, 2.58, 2.7, 2.71, 2.72, 2.72, 2.81]}, "next_atom_beyond_those_A": 3.39, "Voronoi_volume_A3": 13.1, "from_the_nearest_Cu_site_A": 0.29, "Bader_charge_e": -0.74}, "emptiest_Cu_site_before_it_was_emptied": {"neighbours_A": {"Cu": [2.53, 2.53, 2.53, 2.53, 2.53, 2.53, 2.53, 2.53, 2.53, 2.53, 2.53, 2.53]}, "next_atom_beyond_those_A": 3.58, "Voronoi_volume_A3": 11.4}, "nearest_atom_to_that_site_now_A": 2.24, "S_to_that_A": 2.24, "over_the_lowest_form_eV": {"r²SCAN": 0.0}}], "lowest_form_over_the_lowest_state_of_S_here_eV": {"r²SCAN": 0.73, "PBEsol": 0.87, "RPBE": 0.64}, "main_hops": [{"hop": 1, "between_forms": ["A", "A"], "atoms_that_move_A": [["S", 1.96]], "S_at_the_top": {"neighbours_A": {"Cu": [2.25, 2.26, 2.29, 2.29]}, "next_atom_beyond_those_A": 2.73, "Voronoi_volume_A3": 14.4, "Bader_charge_e": -0.71}, "top_over_its_two_ends_eV": {"r²SCAN": [0.2, 0.2]}, "top_over_the_lowest_form_eV": {"r²SCAN": 0.2}}, {"hop": 2, "between_forms": ["A", "A"], "atoms_that_move_A": [["Cu", 2.5]], "Cu_at_the_top": {"neighbours_A": {"S": [2.25], "Cu": [2.34, 2.36, 2.36, 2.75, 2.75, 2.75, 2.76]}, "next_atom_beyond_those_A": 3.29, "Voronoi_volume_A3": 14.5, "Bader_charge_e": 0.2}, "top_over_its_two_ends_eV": {"r²SCAN": [0.74, 0.74]}, "top_over_the_lowest_form_eV": {"r²SCAN": 0.74}}], "lowest_route_in_any_direction": {"hops_in_a_repeat": 4, "repeat_A": 2.53, "highest_hop": 2, "migration_barrier_eV": {"r²SCAN": 0.74, "PBEsol": 0.74, "RPBE": 0.64}}}, {"defect": "S as an interstitial, or on a site beside an interstitial Cu atom", "not_calculated": "The learned potential put this defect's forms, and any routes that it found, over 1 eV above another's."}], "at_the_boundary": [{"defect": "S on a site", "searched": {"PET-MAD": {"starts": 30, "forms": 14}, "r²SCAN": {"forms": 1}}, "forms": [{"form": "A", "S": {"height_A": 0.0, "neighbours_A": {"Cu": [2.24, 2.24, 2.3, 2.34, 2.4, 2.46, 2.47]}, "next_atom_beyond_those_A": 2.9, "Voronoi_volume_A3": 11.6, "from_the_nearest_Cu_site_A": 0.35, "Bader_charge_e": -0.79}, "over_the_lowest_form_eV": {"r²SCAN": 0.0}}], "lowest_form_over_the_lowest_state_of_S_here_eV": {"r²SCAN": 0.0, "PBEsol": 0.0, "RPBE": 0.0}}, {"defect": "S in place of Cu, with one Cu vacancy", "searched": {"PET-MAD": {"starts": 292, "forms": 241, "paths": 374}, "r²SCAN": {"forms": 14, "paths": 8, "further_tops_looked_at": 4}}, "forms": [{"form": "A", "S": {"height_A": 0.0, "neighbours_A": {"Cu": [2.23, 2.24, 2.3, 2.36, 2.43, 2.45, 2.45]}, "next_atom_beyond_those_A": 2.87, "Voronoi_volume_A3": 11.6, "from_the_nearest_Cu_site_A": 0.3, "Bader_charge_e": -0.79}, "emptiest_Cu_site_before_it_was_emptied": {"height_A": 0.0, "neighbours_A": {"Cu": [2.29, 2.29, 2.42, 2.42, 2.43, 2.47, 2.49, 2.5, 2.5]}, "next_atom_beyond_those_A": 3.2, "Voronoi_volume_A3": 11.4}, "nearest_atom_to_that_site_now_A": 1.85, "S_to_that_A": 5.81, "over_the_lowest_form_eV": {"r²SCAN": 0.0}}, {"form": "B", "S": {"height_A": 0.0, "neighbours_A": {"Cu": [2.24, 2.24, 2.3, 2.35, 2.41, 2.45, 2.45]}, "next_atom_beyond_those_A": 2.88, "Voronoi_volume_A3": 11.6, "from_the_nearest_Cu_site_A": 0.31, "Bader_charge_e": -0.79}, "emptiest_Cu_site_before_it_was_emptied": {"height_A": 0.0, "neighbours_A": {"Cu": [2.29, 2.29, 2.42, 2.42, 2.43, 2.47, 2.49, 2.5, 2.5]}, "next_atom_beyond_those_A": 3.2, "Voronoi_volume_A3": 11.4}, "nearest_atom_to_that_site_now_A": 1.85, "S_to_that_A": 5.51, "over_the_lowest_form_eV": {"r²SCAN": 0.02}}, {"form": "C", "S": {"height_A": 1.24, "neighbours_A": {"Cu": [2.26, 2.32, 2.33, 2.35, 2.35, 2.38]}, "next_atom_beyond_those_A": 2.76, "Voronoi_volume_A3": 12.2, "from_the_nearest_Cu_site_A": 0.37, "Bader_charge_e": -0.78}, "emptiest_Cu_site_before_it_was_emptied": {"height_A": 0.0, "neighbours_A": {"Cu": [2.29, 2.29, 2.42, 2.42, 2.43, 2.47, 2.49, 2.5, 2.5]}, "next_atom_beyond_those_A": 3.2, "Voronoi_volume_A3": 11.4}, "nearest_atom_to_that_site_now_A": 1.62, "S_to_that_A": 2.24, "host_atoms_well_off_their_sites": 1, "over_the_lowest_form_eV": {"r²SCAN": 0.06}}, {"form": "D", "S": {"height_A": 1.0, "neighbours_A": {"Cu": [2.37, 2.38, 2.42, 2.42, 2.46, 2.46, 2.77, 2.84, 2.93, 2.99, 3.06]}, "next_atom_beyond_those_A": 3.46, "Voronoi_volume_A3": 13.2, "from_the_nearest_Cu_site_A": 0.49, "Bader_charge_e": -0.77}, "emptiest_Cu_site_before_it_was_emptied": {"height_A": 0.0, "neighbours_A": {"Cu": [2.29, 2.29, 2.42, 2.42, 2.43, 2.47, 2.49, 2.5, 2.5]}, "next_atom_beyond_those_A": 3.2, "Voronoi_volume_A3": 11.4}, "nearest_atom_to_that_site_now_A": 1.9, "S_to_that_A": 2.6, "over_the_lowest_form_eV": {"r²SCAN": 0.48}}, {"form": "E", "S": {"height_A": 0.07, "neighbours_A": {"Cu": [2.22, 2.26, 2.33, 2.33, 2.42, 2.54, 2.59, 2.66]}, "next_atom_beyond_those_A": 3.16, "Voronoi_volume_A3": 12.8, "from_the_nearest_Cu_site_A": 0.25, "Bader_charge_e": -0.78}, "emptiest_Cu_site_before_it_was_emptied": {"height_A": 1.32, "neighbours_A": {"Cu": [2.42, 2.46, 2.52, 2.52, 2.54, 2.55, 2.55, 2.57, 2.57, 2.58, 2.64, 2.74]}, "next_atom_beyond_those_A": 3.48, "Voronoi_volume_A3": 11.8}, "nearest_atom_to_that_site_now_A": 2.18, "S_to_that_A": 2.18, "over_the_lowest_form_eV": {"r²SCAN": 0.58}}, {"form": "F", "S": {"height_A": 1.06, "neighbours_A": {"Cu": [2.32, 2.33, 2.34, 2.39, 2.5, 2.57, 2.64, 2.75]}, "next_atom_beyond_those_A": 2.99, "Voronoi_volume_A3": 12.7, "from_the_nearest_Cu_site_A": 0.67, "Bader_charge_e": -0.76}, "emptiest_Cu_site_before_it_was_emptied": {"height_A": 2.21, "neighbours_A": {"Cu": [2.29, 2.42, 2.43, 2.46, 2.48, 2.49, 2.5, 2.51, 2.56, 2.74, 2.89]}, "next_atom_beyond_those_A": 3.26, "Voronoi_volume_A3": 11.7}, "nearest_atom_to_that_site_now_A": 1.72, "S_to_that_A": 3.07, "over_the_lowest_form_eV": {"r²SCAN": 0.8}}, {"form": "G", "S": {"height_A": 0.98, "neighbours_A": {"Cu": [2.34, 2.35, 2.37, 2.38, 2.39, 2.41, 2.48]}, "next_atom_beyond_those_A": 2.86, "Voronoi_volume_A3": 12.3, "from_the_nearest_Cu_site_A": 0.76, "Bader_charge_e": -0.77}, "emptiest_Cu_site_before_it_was_emptied": {"height_A": 2.75, "neighbours_A": {"Cu": [2.43, 2.43, 2.51, 2.52, 2.52, 2.53, 2.54, 2.55, 2.56, 2.57, 2.57, 2.8]}, "next_atom_beyond_those_A": 3.54, "Voronoi_volume_A3": 11.6}, "nearest_atom_to_that_site_now_A": 1.44, "S_to_that_A": 2.64, "host_atoms_well_off_their_sites": 2, "over_the_lowest_form_eV": {"r²SCAN": 1.01}}], "lowest_form_over_the_lowest_state_of_S_here_eV": {"r²SCAN": 0.16, "PBEsol": 0.18, "RPBE": 0.13}, "main_hops": [{"hop": 1, "between_forms": ["E", "D"], "atoms_that_move_A": [["S", 2.35]], "S_at_the_top": {"height_A": 0.46, "neighbours_A": {"Cu": [2.22, 2.26, 2.31, 2.33, 2.51, 2.55, 2.75]}, "next_atom_beyond_those_A": 2.92, "Voronoi_volume_A3": 13.6, "Bader_charge_e": -0.75}, "top_over_its_two_ends_eV": {"r²SCAN": [0.27, 0.37]}, "top_over_the_lowest_form_eV": {"r²SCAN": 0.85}}, {"hop": 2, "between_forms": ["one that isn't listed", "one that isn't listed"], "atoms_that_move_A": [["Cu", 2.08]], "Cu_at_the_top": {"height_A": 1.78, "neighbours_A": {"Cu": [2.34, 2.38, 2.41, 2.44, 2.62, 2.67, 2.79, 2.81, 2.89, 2.9]}, "next_atom_beyond_those_A": 2.98, "Voronoi_volume_A3": 13.7, "Bader_charge_e": 0.05}, "top_over_the_lowest_form_eV": {"r²SCAN": 1.11}}, {"hop": 3, "between_forms": ["F", "G"], "atoms_that_move_A": [["Cu", 2.05], ["Cu", 1.16], ["Cu", 1.02]], "Cu_at_the_top": {"height_A": 2.26, "neighbours_A": {"Cu": [2.35, 2.39, 2.49, 2.51, 2.6, 2.64, 2.66, 2.67], "S": [2.48]}, "next_atom_beyond_those_A": 3.06, "Voronoi_volume_A3": 13.3, "Bader_charge_e": 0.1}, "top_over_its_two_ends_eV": {"r²SCAN": [0.37, 0.16]}, "top_over_the_lowest_form_eV": {"r²SCAN": 1.17}}], "lowest_route_along_[-111]": {"hops_in_a_repeat": 12, "repeat_A": {"[-111]": 2.06, "[2-57]": 5.26}, "highest_hop": 3, "migration_barrier_eV": {"r²SCAN": 1.17, "PBEsol": 1.22, "RPBE": 1.04}}, "lowest_route_along_[2-57]": {"hops_in_a_repeat": 12, "repeat_A": {"[-111]": 2.06, "[2-57]": 5.26}, "highest_hop": 3, "migration_barrier_eV": {"r²SCAN": 1.17, "PBEsol": 1.22, "RPBE": 1.04}}}, {"defect": "S as an interstitial, or on a site beside an interstitial Cu atom", "searched": {"PET-MAD": {"starts": 212, "forms": 57, "paths": 406}, "r²SCAN": {"forms": 16, "paths": 14, "further_tops_looked_at": 12}}, "forms": [{"form": "A", "S": {"height_A": 0.0, "neighbours_A": {"Cu": [2.24, 2.24, 2.31, 2.34, 2.41, 2.46, 2.47]}, "next_atom_beyond_those_A": 2.87, "Voronoi_volume_A3": 11.7, "from_the_nearest_Cu_site_A": 0.35, "Bader_charge_e": -0.79}, "Cu_atom_farthest_off_a_site": {"height_A": 1.12, "neighbours_A": {"Cu": [2.22, 2.31, 2.39, 2.42, 2.43, 2.45, 2.49, 2.52, 2.58, 2.7]}, "next_atom_beyond_those_A": 3.26, "Voronoi_volume_A3": 11.3, "from_the_nearest_Cu_site_A": 1.16}, "S_to_that_A": 4.8, "host_atoms_well_off_their_sites": 2, "over_the_lowest_form_eV": {"r²SCAN": 0.0}}, {"form": "B", "S": {"height_A": 0.0, "neighbours_A": {"Cu": [2.25, 2.25, 2.3, 2.34, 2.42, 2.43, 2.43]}, "next_atom_beyond_those_A": 2.89, "Voronoi_volume_A3": 11.7, "from_the_nearest_Cu_site_A": 0.36, "Bader_charge_e": -0.79}, "Cu_atom_farthest_off_a_site": {"height_A": 1.11, "neighbours_A": {"Cu": [2.22, 2.3, 2.39, 2.41, 2.44, 2.44, 2.51, 2.53, 2.59, 2.73]}, "next_atom_beyond_those_A": 3.27, "Voronoi_volume_A3": 11.3, "from_the_nearest_Cu_site_A": 1.15}, "S_to_that_A": 4.53, "host_atoms_well_off_their_sites": 2, "over_the_lowest_form_eV": {"r²SCAN": 0.03}}, {"form": "C", "S": {"height_A": 1.21, "neighbours_A": {"Cu": [2.19, 2.25, 2.3, 2.31, 2.32, 2.45, 2.57, 2.66]}, "next_atom_beyond_those_A": 2.9, "Voronoi_volume_A3": 11.3, "from_the_nearest_Cu_site_A": 1.24, "Bader_charge_e": -0.77}, "host_atoms_well_off_their_sites": 1, "over_the_lowest_form_eV": {"r²SCAN": 0.19}}, {"form": "D", "S": {"height_A": 1.35, "neighbours_A": {"Cu": [2.34, 2.39, 2.4, 2.41, 2.5, 2.53, 2.7, 2.85, 2.92]}, "next_atom_beyond_those_A": 2.99, "Voronoi_volume_A3": 13.2, "from_the_nearest_Cu_site_A": 0.43, "Bader_charge_e": -0.72}, "Cu_atom_farthest_off_a_site": {"height_A": 1.15, "neighbours_A": {"Cu": [2.26, 2.33, 2.4, 2.41, 2.49, 2.51, 2.62, 2.62, 2.78], "S": [2.5]}, "next_atom_beyond_those_A": 3.16, "Voronoi_volume_A3": 11.8, "from_the_nearest_Cu_site_A": 1.16}, "S_to_that_A": 2.5, "host_atoms_well_off_their_sites": 2, "over_the_lowest_form_eV": {"r²SCAN": 0.66}}, {"form": "E", "S": {"height_A": 2.18, "neighbours_A": {"Cu": [2.16, 2.24, 2.26, 2.26, 2.3, 2.52, 2.58]}, "next_atom_beyond_those_A": 2.79, "Voronoi_volume_A3": 11.3, "from_the_nearest_Cu_site_A": 0.77, "Bader_charge_e": -0.78}, "Cu_atom_farthest_off_a_site": {"height_A": 0.34, "neighbours_A": {"S": [2.16], "Cu": [2.33, 2.35, 2.39, 2.42, 2.46, 2.49, 2.51, 2.66]}, "next_atom_beyond_those_A": 3.17, "Voronoi_volume_A3": 11.4, "from_the_nearest_Cu_site_A": 1.41}, "S_to_that_A": 2.16, "host_atoms_well_off_their_sites": 1, "over_the_lowest_form_eV": {"r²SCAN": 0.74}}, {"form": "F", "S": {"height_A": 1.51, "neighbours_A": {"Cu": [2.33, 2.35, 2.39, 2.44, 2.46, 2.5, 2.58, 2.62, 2.77, 2.85, 2.91]}, "next_atom_beyond_those_A": 3.06, "Voronoi_volume_A3": 12.1, "from_the_nearest_Cu_site_A": 0.31, "Bader_charge_e": -0.75}, "Cu_atom_farthest_off_a_site": {"height_A": 1.13, "neighbours_A": {"Cu": [2.25, 2.31, 2.38, 2.43, 2.43, 2.46, 2.52, 2.52, 2.54, 2.74]}, "next_atom_beyond_those_A": 3.27, "Voronoi_volume_A3": 11.4, "from_the_nearest_Cu_site_A": 1.17}, "S_to_that_A": 3.54, "host_atoms_well_off_their_sites": 2, "over_the_lowest_form_eV": {"r²SCAN": 0.76}}, {"form": "G", "S": {"height_A": 0.95, "neighbours_A": {"Cu": [2.31, 2.36, 2.36, 2.4, 2.41, 2.6, 2.63, 2.84, 2.91, 2.92]}, "next_atom_beyond_those_A": 3.25, "Voronoi_volume_A3": 12.8, "from_the_nearest_Cu_site_A": 0.53, "Bader_charge_e": -0.75}, "Cu_atom_farthest_off_a_site": {"height_A": 1.16, "neighbours_A": {"Cu": [2.26, 2.3, 2.46, 2.5, 2.51, 2.57, 2.67, 2.71, 2.8], "S": [2.4]}, "next_atom_beyond_those_A": 3.03, "Voronoi_volume_A3": 12.0, "from_the_nearest_Cu_site_A": 1.22}, "S_to_that_A": 2.4, "host_atoms_well_off_their_sites": 4, "over_the_lowest_form_eV": {"r²SCAN": 0.82}}], "lowest_form_over_the_lowest_state_of_S_here_eV": {"r²SCAN": 0.11, "PBEsol": 0.14, "RPBE": 0.13}, "main_hops": [{"hop": 1, "between_forms": ["E", "C"], "atoms_that_move_A": [["S", 2.24], ["Cu", 1.41]], "S_at_the_top": {"height_A": 1.98, "neighbours_A": {"Cu": [2.13, 2.14, 2.27, 2.31, 2.4, 2.56]}, "next_atom_beyond_those_A": 2.68, "Voronoi_volume_A3": 11.9, "Bader_charge_e": -0.76}, "top_over_its_two_ends_eV": {"r²SCAN": [0.39, 0.95]}, "top_over_the_lowest_form_eV": {"r²SCAN": 1.13}}, {"hop": 2, "between_forms": ["D", "E"], "atoms_that_move_A": [["Cu", 2.39], ["S", 1.13]], "S_at_the_top": {"height_A": 2.16, "neighbours_A": {"Cu": [2.16, 2.25, 2.29, 2.32, 2.38, 2.48, 2.63]}, "next_atom_beyond_those_A": 2.79, "Voronoi_volume_A3": 11.5, "Bader_charge_e": -0.75}, "top_over_its_two_ends_eV": {"r²SCAN": [0.5, 0.42]}, "top_over_the_lowest_form_eV": {"r²SCAN": 1.15}}, {"hop": 3, "between_forms": ["D", "C"], "atoms_that_move_A": [["S", 4.23], ["Cu", 2.23], ["Cu", 1.07], ["Cu", 0.95]], "S_at_the_top": {"height_A": 1.13, "neighbours_A": {"Cu": [2.09, 2.16, 2.18, 2.28, 2.34, 2.42]}, "next_atom_beyond_those_A": 2.69, "Voronoi_volume_A3": 11.0, "Bader_charge_e": -0.77}, "top_over_its_two_ends_eV": {"r²SCAN": [0.51, 0.98]}, "top_over_the_lowest_form_eV": {"r²SCAN": 1.17}}, {"hop": 4, "between_forms": ["G", "F"], "atoms_that_move_A": [["Cu", 2.37], ["Cu", 2.31], ["Cu", 1.05]], "Cu_at_the_top": {"height_A": 0.47, "neighbours_A": {"S": [2.28], "Cu": [2.31, 2.32, 2.47, 2.48, 2.64, 2.77, 2.82]}, "next_atom_beyond_those_A": 2.96, "Voronoi_volume_A3": 12.9, "Bader_charge_e": 0.13}, "top_over_its_two_ends_eV": {"r²SCAN": [0.39, 0.46]}, "top_over_the_lowest_form_eV": {"r²SCAN": 1.22}}], "lowest_route_along_[-111]": {"hops_in_a_repeat": 3, "repeat_A": {"[-111]": 6.19, "[2-57]": 0.0}, "highest_hop": 3, "migration_barrier_eV": {"r²SCAN": 1.17, "PBEsol": 1.18, "RPBE": 0.97}}, "lowest_route_along_[2-57]": {"hops_in_a_repeat": 6, "repeat_A": {"[-111]": 2.06, "[2-57]": 5.26}, "highest_hop": 4, "migration_barrier_eV": {"r²SCAN": 1.22, "PBEsol": 1.25, "RPBE": 1.07}}}], "result": {"in the perfect crystal": {"carried_in_r²SCAN_by": "S in place of Cu, with one Cu vacancy", "activation_energy_eV": {"r²SCAN": 1.47, "PBEsol": 1.61, "RPBE": 1.28}}, "along [-111]": {"carried_in_r²SCAN_by": "S as an interstitial, or on a site beside an interstitial Cu atom", "activation_energy_eV": {"r²SCAN": 1.28, "PBEsol": 1.31, "RPBE": 1.1}}, "along [2-57]": {"carried_in_r²SCAN_by": "S in place of Cu, with one Cu vacancy", "activation_energy_eV": {"r²SCAN": 1.33, "PBEsol": 1.38, "RPBE": 1.17}}, "segregation_energy_eV_negative_if_bound": {"r²SCAN": -1.09, "PBEsol": -1.01, "RPBE": -0.93}, "easiest_top_over_the_lowest_state_in_the_perfect_crystal_eV": {"r²SCAN": 0.19, "PBEsol": 0.3, "RPBE": 0.17}, "easiest_direction_less_the_perfect_crystal_eV": {"r²SCAN": -0.19, "PBEsol": -0.3, "RPBE": -0.18}, "agreement": "The methods agree on the sign. In r²SCAN, PBEsol and RPBE the activation energy is lower along the boundary. They span 0.12 eV, or 40% of the largest.", "with_the_segregation_energy_counted": {"about": "That difference plus the segregation energy is the change in the activation energy of the flux of S, while it's dilute and in equilibrium with the perfect crystal. A strongly bound one soon fills its sites, and then gains less.", "easiest_direction_less_the_perfect_crystal_eV": {"r²SCAN": -1.28, "PBEsol": -1.31, "RPBE": -1.11}, "agreement": "The methods agree on the sign. In r²SCAN, PBEsol and RPBE that flux has a lower activation energy along the boundary. They span 0.20 eV, or 15% of the largest."}, "log10_rates": {"about": "The common logarithm of (kT/h) exp(−E/kT), per second, with that activation energy as E. The prefactor is assumed, and entropies and correlation are left out, so it may be off by a few powers of ten.", "at_100_C": {"easiest direction": {"r²SCAN": -4.4, "PBEsol": -4.8, "RPBE": -2.0, "spread": 2.8}, "perfect crystal": {"r²SCAN": -7.0, "PBEsol": -8.9, "RPBE": -4.4, "spread": 4.5}}, "at_400_C": {"easiest direction": {"r²SCAN": 3.6, "PBEsol": 3.3, "RPBE": 4.9, "spread": 1.6}, "perfect crystal": {"r²SCAN": 2.1, "PBEsol": 1.1, "RPBE": 3.6, "spread": 2.5}}}}, "structures": {"of": "S as an interstitial, or on a site beside an interstitial Cu atom, at the boundary, relaxed in r²SCAN", "cell_A": [[8.2576, 5.2632, 0.0], [-2.0644, 10.5264, 0.0], [0.0, 0.0, 24.3957]], "boundary_at_z_A": 12.2, "symbols": "Cu Cu Cu Cu Cu Cu Cu Cu Cu Cu Cu Cu Cu Cu Cu Cu Cu Cu Cu Cu Cu Cu Cu Cu Cu Cu Cu Cu Cu Cu Cu Cu Cu Cu Cu Cu Cu Cu Cu Cu Cu Cu Cu Cu Cu Cu Cu Cu Cu Cu Cu Cu Cu Cu Cu Cu Cu Cu Cu Cu Cu Cu Cu Cu Cu Cu Cu Cu Cu Cu Cu Cu Cu Cu Cu Cu Cu Cu Cu Cu Cu Cu Cu Cu Cu Cu Cu Cu Cu Cu Cu Cu Cu Cu Cu Cu Cu Cu Cu Cu Cu Cu Cu Cu Cu Cu Cu Cu Cu Cu Cu Cu Cu Cu Cu Cu Cu Cu Cu Cu Cu Cu Cu Cu Cu Cu Cu Cu Cu Cu Cu Cu Cu Cu Cu Cu Cu Cu Cu Cu Cu Cu Cu Cu Cu Cu Cu Cu Cu Cu Cu Cu Cu Cu Cu Cu Cu Cu Cu Cu Cu Cu Cu Cu Cu Cu Cu Cu Cu Cu Cu Cu Cu Cu Cu Cu Cu Cu Cu Cu Cu Cu Cu Cu Cu Cu Cu Cu Cu Cu Cu Cu Cu Cu Cu Cu Cu Cu Cu Cu Cu Cu Cu Cu S", "lowest_form_A": [[6.18, 1.46, 0.0], [4.1, 2.84, 0.0], [1.8, 4.2, 0.0], [1.98, 0.0, 0.0], [4.14, 0.5, 1.17], [2.09, 2.03, 1.32], [6.15, 3.35, 1.59], [6.15, 3.35, 22.8], [2.09, 2.03, 23.08], [4.14, 0.5, 23.23], [8.25, 6.72, 0.0], [6.16, 8.1, 0.0], [3.86, 9.46, 0.0], [4.05, 5.27, 0.0], [6.21, 5.77, 1.17], [4.15, 7.3, 1.32], [8.21, 8.61, 1.59], [8.21, 8.61, 22.8], [4.15, 7.3, 23.08], [6.21, 5.77, 23.23], [10.31, 11.99, 0.0], [8.23, 13.37, 0.0], [5.92, 14.73, 0.0], [6.11, 10.53, 0.0], [8.27, 11.03, 1.17], [6.22, 12.56, 1.32], [10.28, 13.88, 1.59], [10.28, 13.88, 22.8], [6.22, 12.56, 23.08], [8.27, 11.03, 23.23], [6.19, 9.96, 22.2], [8.31, 6.16, 22.02], [6.21, 7.6, 21.65], [4.1, 9.03, 21.35], [8.28, 10.4, 20.9], [4.15, 6.6, 20.6], [8.26, 7.98, 20.28], [6.18, 9.39, 19.86], [8.28, 5.56, 19.55], [6.21, 6.98, 19.18], [4.13, 8.41, 18.87], [8.26, 9.78, 18.51], [4.14, 5.99, 18.15], [8.28, 7.36, 17.8], [6.19, 8.79, 17.45], [4.13, 10.24, 17.1], [6.22, 6.37, 16.73], [4.15, 7.82, 16.41], [8.24, 9.14, 16.07], [4.11, 5.39, 15.73], [8.31, 6.74, 15.27], [6.21, 8.17, 14.98], [4.09, 9.64, 14.63], [6.18, 5.8, 14.34], [4.16, 7.23, 13.92], [8.24, 8.53, 13.54], [6.14, 9.98, 13.38], [8.2, 10.6, 12.2], [4.13, 9.05, 12.2], [6.2, 7.67, 12.19], [8.68, 6.41, 12.18], [6.14, 9.98, 11.02], [8.24, 8.54, 10.86], [4.16, 7.24, 10.46], [6.18, 5.8, 10.05], [4.1, 9.65, 9.76], [6.21, 8.18, 9.42], [8.31, 6.75, 9.12], [4.12, 5.39, 8.66], [8.24, 9.14, 8.32], [4.15, 7.83, 7.98], [6.22, 6.38, 7.66], [4.13, 10.24, 7.3], [6.19, 8.8, 6.95], [8.28, 7.36, 6.59], [4.14, 5.99, 6.24], [8.26, 9.78, 5.89], [4.13, 8.42, 5.53], [6.21, 6.98, 5.21], [8.28, 5.56, 4.85], [6.19, 9.4, 4.54], [8.26, 7.98, 4.11], [4.15, 6.61, 3.79], [8.28, 10.4, 3.49], [4.1, 9.03, 3.05], [6.21, 7.6, 2.75], [8.31, 6.16, 2.38], [6.19, 9.96, 2.2], [8.26, 15.22, 22.19], [10.38, 11.42, 22.02], [8.27, 12.86, 21.66], [6.16, 14.28, 21.34], [10.34, 15.68, 20.9], [6.22, 11.86, 20.61], [10.33, 13.26, 20.31], [8.25, 14.65, 19.85], [10.34, 10.82, 19.58], [8.27, 12.24, 19.23], [6.19, 13.66, 18.84], [10.33, 15.08, 18.5], [6.2, 11.24, 18.17], [10.34, 12.66, 17.88], [8.26, 14.04, 17.43], [6.2, 15.47, 17.08], [8.25, 11.62, 16.84], [6.21, 13.03, 16.36], [10.32, 14.48, 16.07], [6.17, 10.61, 15.74], [10.33, 12.08, 15.54], [8.27, 13.41, 14.96], [6.21, 14.82, 14.66], [8.22, 11.0, 14.5], [6.27, 12.4, 13.76], [10.33, 13.85, 13.61], [8.27, 15.3, 13.38], [10.42, 15.81, 12.2], [6.31, 14.32, 12.2], [8.39, 13.01, 12.19], [10.29, 11.45, 13.31], [8.28, 15.31, 11.02], [10.34, 13.86, 10.78], [6.27, 12.41, 10.63], [8.23, 11.01, 9.9], [6.21, 14.83, 9.74], [8.28, 13.42, 9.44], [10.3, 11.46, 11.09], [6.17, 10.62, 8.65], [10.32, 14.49, 8.33], [6.22, 13.03, 8.04], [8.26, 11.63, 7.56], [6.2, 15.47, 7.31], [8.26, 14.05, 6.97], [10.34, 12.67, 6.51], [6.2, 11.24, 6.22], [10.33, 15.08, 5.9], [6.2, 13.66, 5.56], [8.27, 12.24, 5.17], [10.34, 10.83, 4.82], [8.25, 14.65, 4.55], [10.33, 13.26, 4.09], [6.22, 11.86, 3.78], [10.34, 15.68, 3.5], [6.16, 14.28, 3.06], [8.27, 12.86, 2.73], [10.38, 11.42, 2.37], [8.26, 15.23, 2.2], [4.14, 4.7, 22.19], [6.24, 0.91, 22.01], [4.14, 2.34, 21.65], [2.04, 3.75, 21.34], [6.22, 5.15, 20.89], [2.09, 1.32, 20.61], [6.2, 2.74, 20.27], [4.13, 4.14, 19.84], [6.21, 0.32, 19.56], [4.15, 1.73, 19.2], [2.06, 3.12, 18.86], [6.2, 4.55, 18.47], [2.08, 0.69, 18.16], [6.21, 2.13, 17.78], [4.13, 3.54, 17.42], [2.06, 4.93, 17.15], [4.16, 1.13, 16.78], [2.08, 2.48, 16.4], [6.2, 3.94, 16.0], [2.07, 0.1, 15.73], [6.26, 1.53, 15.26], [4.16, 2.92, 14.98], [2.03, 4.27, 14.74], [4.15, 0.56, 14.43], [2.14, 1.93, 13.82], [6.18, 3.26, 13.51], [4.07, 4.74, 13.38], [2.03, 3.86, 12.2], [4.14, 2.45, 12.19], [6.47, 1.08, 12.19], [4.06, 4.75, 11.01], [6.18, 3.26, 10.89], [2.15, 1.94, 10.57], [4.16, 0.57, 9.97], [2.03, 4.28, 9.66], [4.16, 2.93, 9.42], [6.26, 1.53, 9.14], [2.08, 0.1, 8.67], [6.2, 3.94, 8.39], [2.09, 2.49, 8.0], [4.16, 1.13, 7.61], [2.06, 4.94, 7.25], [4.14, 3.55, 6.97], [6.22, 2.14, 6.62], [2.08, 0.7, 6.24], [6.2, 4.55, 5.93], [2.06, 3.12, 5.53], [4.15, 1.73, 5.2], [6.21, 0.32, 4.84], [4.13, 4.14, 4.56], [6.2, 2.74, 4.13], [2.09, 1.33, 3.79], [6.21, 5.15, 3.51], [2.04, 3.75, 3.06], [4.14, 2.34, 2.75], [6.25, 0.91, 2.38], [4.14, 4.7, 2.21], [10.33, 12.08, 8.86], [6.62, 5.3, 12.2]], "top_of_the_easiest_route_A": [[6.18, 1.46, 0.0], [4.1, 2.84, 0.0], [1.8, 4.2, 0.0], [1.98, 0.0, 0.0], [4.14, 0.5, 1.17], [2.09, 2.03, 1.32], [6.15, 3.35, 1.59], [6.15, 3.35, 22.8], [2.09, 2.03, 23.08], [4.14, 0.5, 23.23], [8.25, 6.72, 0.0], [6.16, 8.1, 0.0], [3.86, 9.46, 0.0], [4.05, 5.27, 0.0], [6.21, 5.77, 1.17], [4.15, 7.3, 1.32], [8.21, 8.61, 1.59], [8.21, 8.61, 22.8], [4.15, 7.3, 23.08], [6.21, 5.77, 23.23], [10.31, 11.99, 0.0], [8.23, 13.37, 0.0], [5.92, 14.73, 0.0], [6.11, 10.53, 0.0], [8.27, 11.03, 1.17], [6.22, 12.56, 1.32], [10.28, 13.88, 1.59], [10.28, 13.88, 22.8], [6.22, 12.56, 23.08], [8.27, 11.03, 23.23], [4.12, 4.69, 2.19], [6.24, 0.89, 2.38], [4.14, 2.33, 2.73], [2.02, 3.75, 3.04], [6.19, 5.14, 3.49], [2.07, 1.32, 3.77], [6.18, 2.71, 4.12], [4.1, 4.12, 4.51], [6.19, 0.29, 4.86], [4.12, 1.69, 5.16], [2.03, 3.11, 5.51], [6.17, 4.53, 5.88], [2.03, 0.68, 6.2], [6.17, 2.1, 6.6], [4.1, 3.53, 6.86], [2.03, 4.91, 7.33], [4.09, 1.07, 7.54], [2.0, 2.49, 7.96], [6.19, 3.92, 8.34], [1.96, 0.03, 8.61], [6.19, 1.46, 9.06], [4.09, 3.0, 9.15], [1.95, 4.34, 9.83], [4.07, 0.24, 9.81], [1.89, 1.8, 10.41], [6.17, 3.2, 10.92], [4.1, 4.76, 11.03], [6.34, 5.27, 12.16], [2.2, 3.59, 12.22], [4.44, 2.36, 13.09], [6.64, 1.06, 12.54], [4.23, 4.79, 13.42], [6.42, 3.41, 13.7], [2.15, 1.87, 14.04], [4.18, 0.45, 14.52], [2.11, 4.35, 14.59], [4.18, 3.0, 15.25], [6.26, 1.54, 15.26], [2.13, 0.1, 15.8], [6.28, 4.0, 16.09], [2.1, 2.55, 16.47], [4.19, 1.12, 16.85], [2.13, 4.97, 17.08], [4.18, 3.58, 17.55], [6.25, 2.15, 17.79], [2.11, 0.73, 18.2], [6.24, 4.58, 18.52], [2.09, 3.16, 18.9], [4.18, 1.74, 19.24], [6.24, 0.32, 19.54], [4.15, 4.16, 19.89], [6.22, 2.74, 20.28], [2.11, 1.35, 20.63], [6.24, 5.17, 20.9], [2.05, 3.78, 21.37], [4.16, 2.35, 21.67], [6.25, 0.91, 22.01], [4.15, 4.72, 22.2], [6.19, 9.96, 2.21], [8.3, 6.15, 2.37], [6.2, 7.6, 2.74], [4.09, 9.01, 3.07], [8.26, 10.4, 3.5], [4.14, 6.59, 3.78], [8.24, 7.98, 4.11], [6.17, 9.39, 4.56], [8.25, 5.55, 4.82], [6.18, 6.98, 5.18], [4.1, 8.38, 5.56], [8.24, 9.78, 5.93], [4.12, 5.96, 6.22], [8.23, 7.37, 6.57], [6.16, 8.78, 6.98], [4.08, 10.19, 7.32], [6.17, 6.37, 7.58], [4.12, 7.75, 8.03], [8.21, 9.16, 8.4], [4.08, 5.38, 8.64], [8.2, 6.73, 9.02], [6.16, 8.15, 9.44], [4.1, 9.54, 9.78], [6.14, 5.77, 9.94], [4.18, 7.14, 10.63], [8.19, 8.39, 10.89], [6.2, 10.0, 11.04], [8.53, 10.4, 12.16], [4.22, 9.06, 12.2], [6.26, 7.68, 12.29], [8.61, 6.29, 12.39], [6.34, 10.03, 13.38], [8.32, 8.46, 13.57], [4.26, 7.2, 13.85], [6.31, 5.87, 14.4], [4.18, 9.65, 14.58], [6.26, 8.22, 14.99], [8.35, 6.8, 15.39], [4.21, 5.42, 15.77], [8.31, 9.23, 16.02], [4.2, 7.83, 16.36], [6.27, 6.43, 16.8], [4.18, 10.25, 17.06], [6.24, 8.84, 17.43], [8.31, 7.42, 17.84], [4.19, 6.01, 18.18], [8.31, 9.83, 18.48], [4.17, 8.43, 18.84], [6.24, 7.01, 19.22], [8.31, 5.59, 19.58], [6.22, 9.42, 19.84], [8.28, 8.01, 20.3], [4.17, 6.62, 20.61], [8.3, 10.43, 20.89], [4.12, 9.04, 21.34], [6.22, 7.62, 21.66], [8.32, 6.17, 22.03], [6.21, 9.98, 22.18], [8.24, 15.2, 2.19], [10.37, 11.41, 2.38], [8.26, 12.85, 2.74], [6.14, 14.27, 3.06], [10.32, 15.65, 3.49], [6.2, 11.84, 3.8], [10.31, 13.22, 4.12], [8.22, 14.63, 4.53], [10.32, 10.8, 4.84], [8.25, 12.21, 5.19], [6.16, 13.63, 5.55], [10.29, 15.02, 5.89], [6.18, 11.22, 6.26], [10.31, 12.58, 6.58], [8.22, 14.01, 6.94], [6.14, 15.44, 7.27], [8.26, 11.61, 7.63], [6.18, 13.03, 8.06], [10.29, 14.31, 8.28], [6.15, 10.61, 8.69], [10.34, 11.98, 9.13], [8.24, 13.42, 9.43], [6.11, 14.86, 9.82], [8.21, 11.08, 9.99], [6.2, 12.42, 10.6], [10.32, 13.68, 10.91], [8.23, 15.2, 11.04], [10.51, 15.77, 12.19], [6.26, 14.3, 12.22], [8.33, 12.85, 12.22], [10.68, 11.51, 12.35], [8.35, 15.25, 13.38], [10.38, 13.76, 13.52], [6.38, 12.49, 13.91], [8.38, 11.1, 14.37], [6.31, 14.97, 14.66], [8.36, 13.46, 15.01], [10.45, 12.03, 15.28], [6.25, 10.68, 15.72], [10.39, 14.42, 16.07], [6.25, 13.09, 16.38], [8.34, 11.66, 16.76], [6.25, 15.51, 17.14], [8.3, 14.06, 17.46], [10.39, 12.64, 17.8], [6.25, 11.27, 18.14], [10.37, 15.07, 18.5], [6.22, 13.68, 18.86], [8.31, 12.26, 19.2], [10.38, 10.84, 19.56], [8.28, 14.67, 19.86], [10.35, 13.26, 20.27], [6.24, 11.88, 20.6], [10.36, 15.68, 20.9], [6.18, 14.29, 21.35], [8.28, 12.87, 21.65], [10.38, 11.44, 22.01], [8.27, 15.23, 22.19], [4.06, 2.03, 11.07]]}, "notes_on_the_results": {"doubts": ["For S as an interstitial, or on a site beside an interstitial Cu atom, at the boundary: its highest hop along [-111] moves 4 atoms at once, by 8.5 Å in all, in a cell only 9.8 Å wide, so its barrier may depend on that width."]}, "run_times": ["search for forms and paths on the learned potential PET-MAD, 24 runs (107 to 205 atoms): 2 to 5,277 s each on 8 vCPUs (AMD EPYC, AMD EPYC 9755, Intel Xeon).", "search for forms and paths on the learned potential PET-MAD, 3 runs (203 to 205 atoms): 60 to 6,703 s each on 16 vCPUs (AMD EPYC, AMD EPYC 9755).", "force constants on the learned potential PET-MAD, from which DFT's optimiser starts, 21 runs (203 to 205 atoms): 78 to 341 s each on 8 vCPUs (AMD EPYC, AMD EPYC 9755, Intel Xeon).", "r²SCAN relaxations of forms, paths and saddles in the DFT code, 26 runs (203 to 205 atoms): 10 to 141 s each on one H100.", "r²SCAN single point, with a search for lower electronic states, in the DFT code, 23 runs (107 to 205 atoms): 41 to 64 s each on one H100.", "PBEsol stresses of the perfect crystal, for its lattice, in the DFT code (1 atoms): 4 s on 16 vCPUs (AMD EPYC).", "PBEsol single point, with a search for lower electronic states, in the DFT code, 9 runs (203 to 205 atoms): 29 to 37 s each on one H100.", "RPBE stresses of the perfect crystal, for its lattice, in the DFT code (1 atoms): 5 s on 16 vCPUs (AMD EPYC).", "RPBE single point, with a search for lower electronic states, in the DFT code, 9 runs (203 to 205 atoms): 32 to 42 s each on one H100.", "r²SCAN single point, with a search for lower electronic states, in the DFT code, 4 runs (107 to 204 atoms): 30 to 58 s each on one H200.", "PBEsol single point, with a search for lower electronic states, in the DFT code (204 atoms): 28 s on one H200.", "RPBE single point, with a search for lower electronic states, in the DFT code (204 atoms): 30 s on one H200.", "r²SCAN relaxations of forms, paths and saddles in the DFT code, 4 runs (107 to 108 atoms): 102 to 197 s each on 8 vCPUs (AMD EPYC).", "PBEsol single point, with a search for lower electronic states, in the DFT code, 4 runs (107 to 108 atoms): 311 to 346 s each on 8 vCPUs (AMD EPYC).", "RPBE single point, with a search for lower electronic states, in the DFT code, 4 runs (107 to 108 atoms): 335 to 354 s each on 8 vCPUs (AMD EPYC).", "r²SCAN single point, with a search for lower electronic states, in the DFT code (108 atoms): 371 s on 16 vCPUs (AMD EPYC)."]}